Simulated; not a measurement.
{"material": "Pnma YCrO₃(001) on P-4m2 Ga₂AsP(100) [zincblende (110)]", "family": "junctions of semiconductors and insulators", "design": {"substrate": "Ga2AsP", "film": "YCrO3", "fit": 1}, "method": "One abrupt interface between two stoichiometric slabs in vacuum, at 0 K, with the film strained to the substrate. Indices are on the axes of each space group's standard setting. Each crystal was relaxed beforehand in r²SCAN+rVV10 in VASP. The learned potential PET-MAD ranked its faces and endings, and with D3 chose the arrangement, and but for magnetic metals and some other magnets set the film's thinning and inner displacements and each slab's far face, which DFT holds as they are. r²SCAN+rVV10 in our DFT code (PAW, 480 eV, dipole correction) relaxed up to 6 Å on each side of the interface, and the same atoms of each slab alone, for up to three pairs of endings. The values are those of the pair with the highest work of separation less the cost of its two cuts, which is the potential's less what the bare slabs gain in DFT. Band edges are those of the unstrained bulk crystals in HSE06, plus any spin–orbit shift from r²SCAN in VASP, lined up by the atoms' potentials in each slab's middle, and followed to the interface along any field there.", "check_against_measurements": {"summary": "The valence offsets were compared with published measurements on 103 pairs, whatever face was measured, and the conduction offsets on 40, many of them derived from measured gaps. They were 0.91 and 0.93 eV off (root mean square). Half of the valence offsets were within 0.38 eV, but 19 missed by over 1 eV, and the worst by 3.9 eV. Sorted afterwards, those with a face that is said to be made neutral by a partly filled plane, or with a warning of a field, did no better than predicting no change, and those with a gap of over 6 eV were about 1.2 eV off. The work and the dipole are unchecked. About a fifth of the library was added after this comparison: most of its magnets, ordered alloys and semimetals, every crystal of over 24 atoms, and those with Pr, Nd or a noble gas.", "properties": {"valence offset": {"bar": "missed, with a mean error in a change of 0.92 eV, against a bar of 0.35 and 1.76 for predicting no change", "least_change_taken_as_resolved": "0.95 eV"}, "conduction offset": {"bar": "missed, with a mean error in a change of 0.70 eV, against a bar of 0.35 and 1.42 for predicting no change", "least_change_taken_as_resolved": "0.95 eV"}}}, "warnings": ["HSE06 can miss a magnet's gap by over 1 eV. It makes those of iron(III)'s and chromium(III)'s oxides too wide, and those of manganese(II)'s compounds too narrow.", "Under this face, Ga₂AsP's ordered cell has planes with unlike shares of As and P, where a random alloy's are alike. So its bare levels and the values belong to this ordering and ending, and needn't be the alloy's.", "Ga₂AsP is a small ordered cell, which stands for a crystal whose mixed atoms are usually disordered. Its gap and band edges may differ from a random one's by a few tenths of an eV.", "Nothing tests how far the two crystals would react in time, or whether this interface could be grown. Other faces, endings or oxygen contents can give very different values."], "substrate": {"formula": "Ga2AsP", "space_group": "P-4m2", "lattice_lengths_A": [3.912, 3.912, 5.561], "face": "(100)", "cells_in_the_ending": 1, "outer_planes_before_relaxing": "GaP, GaAs at 2.0 Å", "on_the_relaxed_bare_face": "each element's outermost atom lies at a depth of 0.0 Å for P, 0.5 Å for Ga and 2.1 Å for As", "hse06_gap_eV": 1.76, "r2scan_rvv10_gap_without_spin_orbit_coupling_eV": 1.45, "spin_orbit_coupling_included": true, "bare_ionisation_energy_eV": 5.4, "bare_electron_affinity_eV": 3.64}, "film": {"formula": "YCrO3", "space_group": "Pnma", "lattice_lengths_A": [5.527, 7.524, 5.227], "face": "(001)", "cells_in_the_ending": 1, "outer_planes_before_relaxing": "O₂, O at 0.5 Å, Y₂Cr₂ at 1.0 Å, O at 1.6 Å", "on_the_relaxed_bare_face": "each element's outermost atom lies at a depth of 0.0 Å for O, 0.7 Å for Y and 0.9 Å for Cr", "space_group_note": "The group is that without the spins. The cell was relaxed in a magnetic order of lower symmetry.", "note": "The lattice lengths are the unstrained crystal's, and the bare levels the strained film's.", "hse06_gap_eV": 4.43, "r2scan_rvv10_gap_without_spin_orbit_coupling_eV": 2.53, "spin_orbit_coupling_included": false, "bare_ionisation_energy_eV": 6.02, "bare_electron_affinity_eV": 1.59}, "fit": "1 cell of YCrO₃(001) on 2 of Ga₂AsP(100), with [100] along [001], in 43.5 Å² and 118 atoms; the film is strained by +4.0% and +0.6% in the plane and −2.0% along its normal", "values": {"valence_offset_eV": -1.87, "conduction_offset_eV": 0.8, "work_of_separation_J_per_m2": 1.55, "shortest_distance_across_A": 1.97, "interface_dipole_eV": -1.25, "alignment": "straddling (type I), with the lower conduction edge in Ga₂AsP and the higher valence edge in Ga₂AsP"}, "standard_errors": {}, "definitions": {"valence_offset_eV": "The film's valence edge less the substrate's.", "conduction_offset_eV": "The film's conduction edge less the substrate's.", "work_of_separation_J_per_m2": "The energy to part the interface into two relaxed slabs, with the film still strained.", "shortest_distance_across_A": "The shortest distance between an atom of the substrate and one of the film.", "interface_dipole_eV": "How far joining raises the film's levels against the substrate's, from where a common vacuum level puts them."}, "search": ["the learned potential PET-MAD, with D3's dispersion, relaxed 32 placings of 2 pairs of endings, and has a work of separation of 1.54 J/m² for this one", "Ga₂AsP ends, before relaxing and in one cell of its face, in GaP, GaAs at 2.0 Å", "YCrO₃ ends, before relaxing and in one cell of its face, in O₂, O at 0.5 Å, Y₂Cr₂ at 1.0 Å, O at 1.6 Å", "Ga₂AsP's indices are on its ordered cell's axes, and its (100) is the (110) face of its parent zincblende", "the potential has no spin, and was given Ga in place of Cr"], "other_endings": ["in the same DFT with Ga₂AsP ending in GaAs, GaP at 2.0 Å, which ranks 0.09 J/m² behind: valence offset −1.87 eV, conduction offset +0.80 eV, dipole −1.24 eV and work of separation 1.45 J/m², with a bare ionisation energy of 5.38 eV for Ga₂AsP and O–Ga nearest across (its joined cell's furthest atom, of O, moved 0.66 Å)"], "bonding": "shortest distance across 1.97 Å (O–Ga, the film's atom first); contacts within 1.17 times their covalent radii and 0.7 Å of both atoms' shortest: O–Ga 4.6 per nm² at 1.97 Å, Y–P 4.6 per nm² at 2.96–3.08 Å", "magnetism": ["bulk YCrO₃ is antiferromagnetic, with 2.8 µB on Cr, which came lowest from 4 collinear starts in VASP's r²SCAN before it was relaxed, by 7 meV for each magnetic atom; longer and non-collinear orders weren't tried, and the real crystal's may differ", "in our DFT code's spheres, which differ from VASP's, its magnetic atoms nearest the interface have 2.3 µB on Cr, against 2.2 µB on Cr at the bare face; inside the slab they have 2.3 to 2.4 µB on Cr", "YCrO₃'s cells are counted as magnetic ones, and its slab's moments needn't cancel", "YCrO₃'s edges leave out spin–orbit coupling", "with spins started as in the bulk, the joined cell has 0.0 µB, and its parts 0.0"], "moments_of_the_structures_atoms_bohr_magnetons": [0.0, 0.0, 0.0, 0.0, 0.0, 0.0, 0.0, 0.0, 0.0, 0.0, 0.0, 0.0, 0.0, 0.0, 0.0, 0.0, 0.0, 0.0, 0.0, 0.0, 0.0, 0.0, -0.0, 0.0, -0.0, -0.0, -0.0, -0.0, 0.0, -0.0, -0.0, 0.0, -0.0, -0.0, -0.0, 0.0, 0.0, -0.0, -0.0, 0.0, 0.0, -0.0, -0.0, 0.0, 0.0, -0.0, 0.0, 0.0, -0.04, 0.04, -0.0, 0.0, 2.26, -2.26, -0.0, 0.0, -0.0, 0.0, 0.01, -0.01, 0.0, 0.0, -2.32, 2.32, 0.0, 0.0, 0.0, -0.0, -0.0, 0.0, 0.0, -0.0, 2.34, -2.35, 0.0, -0.0, 0.0, -0.0, -0.0, 0.0, 0.0, 0.0, -2.34, 2.35, 0.0, -0.0, -0.0, 0.0, 0.0, -0.0, -0.0, -0.0, 2.34, -2.34, -0.0, 0.0, -0.0, 0.0, 0.0, -0.01, 0.0, -0.0, -2.33, 2.34, 0.0, 0.0, -0.0, 0.0, -0.01, 0.0, -0.0, -0.0, 2.26, -2.26, -0.0, -0.0, -0.02, 0.02], "structure": {"cell_A": [[0.0, 5.561, 0.0], [-7.824, 0.0, 0.0], [0.0, 0.0, 53.76]], "symbols": "Ga As Ga P Ga As Ga P Ga As Ga P Ga As Ga P Ga As Ga P Ga As Ga P Ga As Ga P Ga As Ga P Ga As Ga P Ga As Ga P Ga As Ga P Ga As Ga P O O O Y Cr Cr Y O O O O O O Y Cr Cr Y O O O O O O Y Cr Cr Y O O O O O O Y Cr Cr Y O O O O O O Y Cr Cr Y O O O O O O Y Cr Cr Y O O O O O O Y Cr Cr Y O O O", "substrate_atoms": 48, "positions_from_the_learned_potential_A": [[-1.96, 4.55, 7.28], [-3.91, 0.17, 6.55], [-3.91, 1.43, 8.67], [-1.95, 2.78, 8.81], [-1.95, 4.15, 10.76], [-3.91, 0.04, 10.71], [-3.91, 1.44, 12.69], [-1.96, 2.78, 12.69], [-1.96, 4.12, 14.65], [-3.91, 0.0, 14.65], [-3.91, 1.44, 16.6], [-1.96, 2.78, 16.6], [-1.96, 4.12, 18.56], [-3.91, 0.0, 18.56], [-3.91, 1.44, 20.52], [-1.96, 2.78, 20.52], [-1.96, 4.12, 22.47], [-3.91, 0.0, 22.47], [-3.92, 1.43, 24.44], [-1.96, 2.78, 24.41], [-1.96, 4.12, 26.37], [-3.93, 5.54, 26.38], [-3.87, 1.5, 28.25], [-1.96, 2.89, 28.36], [-5.87, 4.55, 7.28], [-7.82, 0.17, 6.55], [-7.82, 1.43, 8.67], [-5.86, 2.78, 8.81], [-5.86, 4.15, 10.76], [-7.82, 0.04, 10.71], [0.0, 1.44, 12.69], [-5.87, 2.78, 12.69], [-5.87, 4.12, 14.65], [0.0, 0.0, 14.65], [0.0, 1.44, 16.6], [-5.87, 2.78, 16.6], [-5.87, 4.12, 18.56], [0.0, 0.0, 18.56], [0.0, 1.44, 20.52], [-5.87, 2.78, 20.52], [-5.87, 4.12, 22.47], [0.0, 0.0, 22.47], [-7.82, 1.43, 24.44], [-5.87, 2.78, 24.41], [-5.87, 4.07, 26.4], [-7.82, 5.53, 26.38], [-0.06, 1.49, 28.25], [-5.88, 2.86, 28.42], [-4.11, 3.64, 47.21], [-7.64, 3.65, 47.21], [-1.96, 2.0, 46.69], [-5.87, 4.75, 46.49], [-0.02, 2.0, 46.3], [-3.9, 2.0, 46.3], [-1.96, 4.24, 46.39], [-5.88, 1.52, 46.09], [-3.52, 0.21, 45.44], [-0.41, 0.21, 45.44], [-3.55, 2.94, 44.67], [-0.39, 2.95, 44.67], [-5.88, 4.4, 44.36], [-1.97, 1.47, 43.99], [-0.02, 4.66, 43.81], [-3.91, 4.65, 43.81], [-5.87, 2.22, 43.69], [-1.97, 4.86, 43.29], [-4.38, 0.74, 42.81], [-7.37, 0.74, 42.81], [-4.37, 3.54, 42.22], [-7.4, 3.55, 42.22], [-1.96, 2.05, 41.77], [-5.88, 5.02, 41.36], [-0.0, 1.86, 41.24], [-3.92, 1.86, 41.24], [-1.96, 4.25, 41.12], [-5.87, 1.66, 40.7], [-3.47, 0.17, 40.25], [-0.43, 0.17, 40.26], [-3.47, 2.95, 39.66], [-0.43, 2.95, 39.66], [-5.87, 4.44, 39.21], [-1.96, 1.47, 38.8], [-0.01, 4.64, 38.68], [-3.92, 4.64, 38.68], [-5.87, 2.24, 38.56], [-1.96, 4.83, 38.14], [-4.37, 0.76, 37.69], [-7.4, 0.76, 37.7], [-4.37, 3.54, 37.1], [-7.4, 3.55, 37.1], [-1.96, 2.05, 36.65], [-5.88, 5.02, 36.24], [-0.0, 1.86, 36.12], [-3.92, 1.86, 36.12], [-1.96, 4.25, 36.0], [-5.87, 1.66, 35.58], [-3.48, 0.16, 35.17], [-0.44, 0.16, 35.17], [-3.5, 3.01, 34.51], [-0.42, 3.01, 34.51], [-5.87, 4.44, 33.97], [-1.96, 1.48, 33.72], [-0.01, 4.67, 33.52], [-3.91, 4.67, 33.53], [-5.88, 2.2, 33.44], [-1.96, 4.85, 32.98], [-4.09, 0.9, 32.78], [-7.65, 0.9, 32.78], [-4.23, 3.74, 31.69], [-7.52, 3.74, 31.68], [-1.96, 2.22, 31.47], [-5.87, 4.95, 30.61], [-0.01, 1.87, 31.17], [-3.91, 1.87, 31.17], [-1.96, 4.51, 30.82], [-5.87, 1.58, 31.07], [-3.72, 0.43, 29.91], [-0.21, 0.43, 29.91]], "relaxed_positions_A": [[-1.96, 4.55, 7.28], [-3.91, 0.17, 6.55], [-3.91, 1.43, 8.67], [-1.95, 2.78, 8.81], [-1.95, 4.15, 10.76], [-3.91, 0.04, 10.71], [-3.91, 1.44, 12.69], [-1.96, 2.78, 12.69], [-1.96, 4.12, 14.65], [-3.91, 0.0, 14.65], [-3.91, 1.44, 16.6], [-1.96, 2.78, 16.6], [-1.96, 4.12, 18.56], [-3.91, 0.0, 18.56], [-3.91, 1.44, 20.52], [-1.96, 2.78, 20.52], [-1.96, 4.12, 22.47], [-3.91, 0.0, 22.47], [-3.92, 1.42, 24.44], [-1.96, 2.76, 24.43], [-1.96, 4.07, 26.4], [-3.93, 5.5, 26.39], [-3.86, 1.41, 28.3], [-1.96, 2.84, 28.41], [-5.87, 4.55, 7.28], [-7.82, 0.17, 6.55], [-7.82, 1.43, 8.67], [-5.86, 2.78, 8.81], [-5.86, 4.15, 10.76], [-7.82, 0.04, 10.71], [0.0, 1.44, 12.69], [-5.87, 2.78, 12.69], [-5.87, 4.12, 14.65], [0.0, 0.0, 14.65], [0.0, 1.44, 16.6], [-5.87, 2.78, 16.6], [-5.87, 4.12, 18.56], [0.0, 0.0, 18.56], [0.0, 1.44, 20.52], [-5.87, 2.78, 20.52], [-5.87, 4.12, 22.47], [0.0, 0.0, 22.47], [-7.82, 1.42, 24.44], [-5.87, 2.76, 24.43], [-5.87, 4.02, 26.44], [-7.82, 5.5, 26.39], [-0.06, 1.41, 28.3], [-5.87, 2.8, 28.47], [-4.11, 3.71, 47.15], [-7.64, 3.71, 47.15], [-1.96, 2.07, 46.63], [-5.87, 4.82, 46.43], [-0.02, 2.07, 46.24], [-3.9, 2.07, 46.24], [-1.96, 4.31, 46.33], [-5.88, 1.59, 46.03], [-3.52, 0.27, 45.38], [-0.41, 0.27, 45.38], [-3.55, 3.01, 44.61], [-0.38, 3.01, 44.61], [-5.88, 4.47, 44.3], [-1.97, 1.54, 43.93], [-0.02, 4.72, 43.75], [-3.91, 4.72, 43.75], [-5.87, 2.29, 43.63], [-1.97, 4.93, 43.23], [-4.38, 0.81, 42.75], [-7.36, 0.81, 42.75], [-4.37, 3.61, 42.16], [-7.4, 3.61, 42.16], [-1.96, 2.12, 41.71], [-5.88, 5.09, 41.3], [-0.0, 1.92, 41.18], [-3.92, 1.92, 41.18], [-1.96, 4.32, 41.06], [-5.87, 1.73, 40.64], [-3.47, 0.24, 40.19], [-0.43, 0.23, 40.2], [-3.47, 3.02, 39.6], [-0.43, 3.01, 39.6], [-5.87, 4.51, 39.15], [-1.96, 1.54, 38.73], [-0.0, 4.7, 38.62], [-3.92, 4.7, 38.62], [-5.87, 2.31, 38.5], [-1.96, 4.89, 38.08], [-4.37, 0.83, 37.63], [-7.4, 0.83, 37.64], [-4.37, 3.61, 37.04], [-7.4, 3.61, 37.04], [-1.96, 2.12, 36.59], [-5.88, 5.09, 36.18], [-0.0, 1.92, 36.06], [-3.92, 1.92, 36.06], [-1.96, 4.32, 35.94], [-5.87, 1.73, 35.52], [-3.49, 0.23, 35.12], [-0.43, 0.23, 35.12], [-3.49, 3.07, 34.49], [-0.42, 3.07, 34.48], [-5.87, 4.53, 33.97], [-1.96, 1.57, 33.64], [-0.02, 4.74, 33.5], [-3.9, 4.74, 33.5], [-5.87, 2.31, 33.36], [-1.96, 4.9, 32.99], [-4.08, 0.97, 32.7], [-7.67, 0.97, 32.7], [-4.29, 3.73, 31.78], [-7.46, 3.73, 31.78], [-1.96, 2.25, 31.42], [-5.87, 4.95, 30.67], [0.01, 1.91, 31.09], [-3.93, 1.91, 31.09], [-1.96, 4.56, 30.82], [-5.87, 1.58, 31.05], [-3.72, 0.31, 29.93], [-0.2, 0.31, 29.93]], "largest_force_eV_per_A": 0.046}, "run_times": ["structure search with the learned potential PET-MAD and D3 (118 atoms): 168 s on 16 vCPUs (Intel Xeon).", "r²SCAN+rVV10 potentials and edges of a bulk crystal in our DFT code, 2 runs (4 to 20 atoms): 7 to 12 s each on 16 vCPUs (AMD EPYC, Intel Xeon).", "HSE06 band edges of a bulk crystal in our DFT code, 2 runs (4 to 20 atoms): 6 to 19 s each on 16 vCPUs (AMD EPYC).", "r²SCAN+rVV10 relaxation of a slab in our DFT code, 5 runs (48 to 118 atoms): 40 to 1,253 s each on 16 vCPUs (AMD EPYC, Intel Xeon).", "r²SCAN+rVV10 single point of a slab in our DFT code, 5 runs (48 to 118 atoms): 35 to 389 s each on 16 vCPUs (AMD EPYC)."]}